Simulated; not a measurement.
{"series": "Wet etching by F⁻, with 3 further water molecules: Ge–GeH₃, with OH or F on the centre", "what_changes": "the number of F groups on the centre", "about": "These values are gathered from the members' own records, and the series may have further members that aren't given here. A pair of members is compared in the methods that have both. The methods disagree on it if two put it in opposite orders, each by more than any stated margin, and it's otherwise too close to tell if one is within that margin. Signs are counted likewise. A percentage is null where the mean size is within the margin. Agreement between methods doesn't show that they're right.", "quantities": [{"quantity": "the free-energy barrier at 25 °C, in kJ/mol, as the largest rise from the separate reactants, their complex or an intermediate", "methods_and_checks": ["Each cluster is a free molecule, whose name gives the bond that breaks after a dash, or as atoms 1 and 2 of its SMILES, and one step's rate isn't a film's etch rate. The functionals' values are def2-TZVPD single points by PySCF 2.15.1, in SMD water unless another continuum is named, on B3LYP-D4's structures, which a learned potential proposed, and with B3LYP-D4's vibrations. Any CCSD(T) is Psi4 1.11's DLPNO, with MP2's correction to the basis limit and ωB97M-V's solvation. The separate reactants are the cluster alone, and the etchant with its waters, each at 1 mol/L but for water, which is pure. Every method's barrier is along the path whose top is the lowest found by ωB97M-V, though it may start from a minimum beside that path, and every method's highest free energy is on that same path, which needn't be the lowest by the other methods. These calculations missed their check against measurements. ωB97M-V's barriers are 13 kJ/mol (17%) off on average for molecules in water, and order 49 of 53 clearly different pairs rightly, but its differences are about as far off as the measured ones are large. Against films' etch rates it's 27 kJ/mol (30%) off for Si, Ge and their compounds, and 44 (54%) too low for metals' oxides. It orders only 24 of 35 clear pairs of films rightly, and wrongly makes nitride faster than silica in dilute HF, and Ge slower than Si in H₂O₂."], "members": [{"member": "Ge(OH)₃–GeH₃", "note": "Associative.", "ωB97M-V": 131.1, "PBE0-D3(BJ)": 124.5, "r²SCAN-D4": 116.5, "LC-ωPBE-D3(BJ)": 146.9, "ωB97M-V in C-PCM": 112.5}, {"member": "Ge(OH)₂F–GeH₃", "note": "Associative. Its record lists a doubt.", "ωB97M-V": 140.2, "PBE0-D3(BJ)": 145.6, "r²SCAN-D4": 129.0, "LC-ωPBE-D3(BJ)": 164.6, "ωB97M-V in C-PCM": 124.7}, {"member": "Ge(OH)F₂–GeH₃", "note": "Associative. Its record lists a doubt.", "ωB97M-V": 139.5, "PBE0-D3(BJ)": 142.6, "r²SCAN-D4": 127.7, "LC-ωPBE-D3(BJ)": 161.1, "ωB97M-V in C-PCM": 135.0}, {"member": "GeF₃–GeH₃", "note": "Associative.", "ωB97M-V": 145.2, "PBE0-D3(BJ)": 138.3, "r²SCAN-D4": 128.0, "LC-ωPBE-D3(BJ)": 154.1, "ωB97M-V in C-PCM": 141.2}], "agreement": {"margin": 4.0, "all methods": {"on_each_member's_sign": {"agree": 4, "disagree": 0}, "on_each_pair's_order": {"agree": 3, "disagree": 2, "too_close_to_tell": 1}}, "PBE0-D3(BJ) against ωB97M-V": {"on_each_member's_sign": {"agree": 4, "disagree": 0}, "on_each_pair's_order": {"agree": 3, "disagree": 2, "too_close_to_tell": 1}, "mean_difference": -1.25, "mean_absolute_difference_as_percent_of_the_mean_size": 4.0, "mean_absolute_difference_in_changes_between_members_as_percent_of_their_mean_size": 108.4}, "r²SCAN-D4 against ωB97M-V": {"on_each_member's_sign": {"agree": 4, "disagree": 0}, "on_each_pair's_order": {"agree": 3, "disagree": 0, "too_close_to_tell": 3}, "mean_difference": -13.7, "mean_absolute_difference_as_percent_of_the_mean_size": 9.9, "mean_absolute_difference_in_changes_between_members_as_percent_of_their_mean_size": 48.4}, "LC-ωPBE-D3(BJ) against ωB97M-V": {"on_each_member's_sign": {"agree": 4, "disagree": 0}, "on_each_pair's_order": {"agree": 3, "disagree": 2, "too_close_to_tell": 1}, "mean_difference": 17.7, "mean_absolute_difference_as_percent_of_the_mean_size": 12.7, "mean_absolute_difference_in_changes_between_members_as_percent_of_their_mean_size": 121.6}, "ωB97M-V in C-PCM against ωB97M-V": {"on_each_member's_sign": {"agree": 4, "disagree": 0}, "on_each_pair's_order": {"agree": 5, "disagree": 0, "too_close_to_tell": 1}, "mean_difference": -10.6, "mean_absolute_difference_as_percent_of_the_mean_size": 7.7, "mean_absolute_difference_in_changes_between_members_as_percent_of_their_mean_size": 127.4}}}, {"quantity": "the path's highest free energy above the separate reactants at 25 °C, in kJ/mol", "methods_and_checks": ["Each cluster is a free molecule, whose name gives the bond that breaks after a dash, or as atoms 1 and 2 of its SMILES, and one step's rate isn't a film's etch rate. The functionals' values are def2-TZVPD single points by PySCF 2.15.1, in SMD water unless another continuum is named, on B3LYP-D4's structures, which a learned potential proposed, and with B3LYP-D4's vibrations. Any CCSD(T) is Psi4 1.11's DLPNO, with MP2's correction to the basis limit and ωB97M-V's solvation. The separate reactants are the cluster alone, and the etchant with its waters, each at 1 mol/L but for water, which is pure. Every method's barrier is along the path whose top is the lowest found by ωB97M-V, though it may start from a minimum beside that path, and every method's highest free energy is on that same path, which needn't be the lowest by the other methods. These calculations missed their check against measurements. ωB97M-V's barriers are 13 kJ/mol (17%) off on average for molecules in water, and order 49 of 53 clearly different pairs rightly, but its differences are about as far off as the measured ones are large. Against films' etch rates it's 27 kJ/mol (30%) off for Si, Ge and their compounds, and 44 (54%) too low for metals' oxides. It orders only 24 of 35 clear pairs of films rightly, and wrongly makes nitride faster than silica in dilute HF, and Ge slower than Si in H₂O₂."], "members": [{"member": "Ge(OH)₃–GeH₃", "ωB97M-V": 131.1, "PBE0-D3(BJ)": 124.5, "r²SCAN-D4": 116.5, "LC-ωPBE-D3(BJ)": 146.9, "ωB97M-V in C-PCM": 112.5}, {"member": "Ge(OH)₂F–GeH₃", "ωB97M-V": 140.2, "PBE0-D3(BJ)": 145.6, "r²SCAN-D4": 129.0, "LC-ωPBE-D3(BJ)": 164.6, "ωB97M-V in C-PCM": 116.7}, {"member": "Ge(OH)F₂–GeH₃", "ωB97M-V": 139.5, "PBE0-D3(BJ)": 142.6, "r²SCAN-D4": 125.0, "LC-ωPBE-D3(BJ)": 161.1, "ωB97M-V in C-PCM": 121.5}, {"member": "GeF₃–GeH₃", "ωB97M-V": 135.7, "PBE0-D3(BJ)": 135.8, "r²SCAN-D4": 112.7, "LC-ωPBE-D3(BJ)": 150.6, "ωB97M-V in C-PCM": 116.0}], "agreement": {"margin": 4.0, "all methods": {"on_each_member's_sign": {"agree": 4, "disagree": 0}, "on_each_pair's_order": {"agree": 2, "disagree": 0, "too_close_to_tell": 4}}, "PBE0-D3(BJ) against ωB97M-V": {"on_each_member's_sign": {"agree": 4, "disagree": 0}, "on_each_pair's_order": {"agree": 4, "disagree": 0, "too_close_to_tell": 2}, "mean_difference": 0.5, "mean_absolute_difference_as_percent_of_the_mean_size": 2.8, "mean_absolute_difference_in_changes_between_members_as_percent_of_their_mean_size": 125.4}, "r²SCAN-D4 against ωB97M-V": {"on_each_member's_sign": {"agree": 4, "disagree": 0}, "on_each_pair's_order": {"agree": 3, "disagree": 0, "too_close_to_tell": 3}, "mean_difference": -15.8, "mean_absolute_difference_as_percent_of_the_mean_size": 11.6, "mean_absolute_difference_in_changes_between_members_as_percent_of_their_mean_size": 114.1}, "LC-ωPBE-D3(BJ) against ωB97M-V": {"on_each_member's_sign": {"agree": 4, "disagree": 0}, "on_each_pair's_order": {"agree": 3, "disagree": 0, "too_close_to_tell": 3}, "mean_difference": 19.2, "mean_absolute_difference_as_percent_of_the_mean_size": 14.0, "mean_absolute_difference_in_changes_between_members_as_percent_of_their_mean_size": 110.3}, "ωB97M-V in C-PCM against ωB97M-V": {"on_each_member's_sign": {"agree": 4, "disagree": 0}, "on_each_pair's_order": {"agree": 2, "disagree": 0, "too_close_to_tell": 4}, "mean_difference": -19.9, "mean_absolute_difference_as_percent_of_the_mean_size": 14.6, "mean_absolute_difference_in_changes_between_members_as_percent_of_their_mean_size": 56.6}}}]}